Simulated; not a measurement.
{"formula": "Ba3Lu2TcO9", "space_group": "P-3m1", "property": "magnetic ground state among collinear orders", "method": {"name": "r²SCAN", "program": "dft", "known_error": "On oxides and halides that come out as metals without a U in our tests, it told rightly whether a magnet has a net moment or is an antiferromagnet in 25 of 44, and gave moments to 32 of 38 that have no magnetic order. Its competing phases and elements may have used any of our builds. Put on one zero, their energies agreed within 0.13 meV per atom in nine of ten, but about one magnetic run in fifty ended in another state."}, "notes": ["The moments are spins alone, and a site's is that within a sphere whose radius is about 0.4 of its atom's shortest bond. That holds only a third to three quarters of a 4d or 5d ion's spin.", "The polarisation is averaged over about 0.1 eV.", "Without a U, r²SCAN can turn an insulating oxide or halide with moments into a metal.", "r²SCAN can give a metal moments that are too large, or that the real one lacks, and can choose the wrong order."], "caution": "Some of these results are doubtful; see the notes after them.", "values": {"magnetic_order": "ferromagnetic", "kind_of_order_is_decided_in_this_method": false, "net_moment_μB_per_formula_unit": 1.0, "magnetisation_T": 0.052, "site_moments_μB": {"Tc": 0.55}, "spin_polarisation_at_fermi_level_percent": 100, "whole_band_gap_of_the_insulating_spin_eV": 1.31, "list_of_orders": [{"order": "parallel spins", "energy_meV_per_magnetic_atom": 0}, {"order": "spins opposed in none of the Tc–Tc pairs at 5.95 Å and all at 7.26 Å", "energy_meV_per_magnetic_atom": 1.7}, {"order": "spins opposed in 2/3 of the Tc–Tc pairs at 5.95 Å and all at 7.26 Å", "energy_meV_per_magnetic_atom": 14.2}, {"order": "spins opposed in 2/3 of the Tc–Tc pairs at 5.95 Å and half at 7.26 Å", "energy_meV_per_magnetic_atom": 14.5}]}, "structure": {"cell": {"a": 5.949, "c": 7.256}, "sites": [["Ba", "1a", 0, 0, 0], ["Ba", "2d", "1/3", "2/3", 0.3209], ["Lu", "2d", "1/3", "2/3", 0.8316], ["Tc", "1b", 0, 0, 0.5], ["O", "3e", 0.5, 0, 0], ["O", "6i", 0.1541, 0.8459, 0.6493]], "relaxed_in": "r²SCAN", "starting_structure": "a guess, made by putting other elements into another crystal's structure, and relaxing or resizing it with learned potentials"}, "ground_state": {"method": "r²SCAN", "program": "dft", "energy_above_hull_meV_per_atom": 0}, "notes_on_the_results": {"notes": ["By their coarse meshes of k-points, the list's energies can be several meV off.", "The magnetic order is undecided, since the lowest states are too close to rank with confidence. One of them has opposed spins and no net moment, and the values are for another.", "This is the lowest state found from eight collinear starts. The list's distances and energies, per Tc, are from rougher runs with fewer k-points, on the structure relaxed from parallel spins. With the full k-points, and relaxed only where that promised a gain, the best other state lies 1.5 meV per Tc higher. The list leaves out further states, from +15.0 up.", "The Tc ions lie on a symmetry axis and, by a rough count from the net moment, may have their d level partly filled. Uniform strains that split it led to no clearly lower state, but no run started from a Jahn–Teller distortion that alternates from ion to ion. So r²SCAN could have missed a gap that needs such a distortion, or an order of the orbitals or charges.", "It is a half-metal, with its gap in the minority spin."]}}